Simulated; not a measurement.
{"material": "F-43m BP(110) on P4₂/mnm MgF₂(110)", "family": "junctions of semiconductors and insulators", "design": {"substrate": "MgF2", "film": "BP", "fit": 1}, "method": "One abrupt interface between two stoichiometric slabs in vacuum, at 0 K, with the film strained to the substrate. Indices are on the axes of each space group's standard setting. Each crystal was relaxed beforehand in r²SCAN+rVV10 in VASP. The learned potential PET-MAD ranked its faces and endings, and with D3 chose the arrangement, and but for magnetic metals and some other magnets set the film's thinning and inner displacements and each slab's far face, which DFT holds as they are. r²SCAN+rVV10 in our DFT code (PAW, 480 eV, dipole correction) relaxed up to 6 Å on each side of the interface, and the same atoms of each slab alone, for up to three pairs of endings. The values are those of the pair with the highest work of separation less the cost of its two cuts, which is the potential's less what the bare slabs gain in DFT. Band edges are those of the unstrained bulk crystals in HSE06, plus any spin–orbit shift from r²SCAN in VASP, lined up by the atoms' potentials in each slab's middle, and followed to the interface along any field there.", "check_against_measurements": {"summary": "The valence offsets were compared with published measurements on 103 pairs, whatever face was measured, and the conduction offsets on 40, many of them derived from measured gaps. They were 0.91 and 0.93 eV off (root mean square). Half of the valence offsets were within 0.38 eV, but 19 missed by over 1 eV, and the worst by 3.9 eV. Sorted afterwards, those with a face that is said to be made neutral by a partly filled plane, or with a warning of a field, did no better than predicting no change, and those with a gap of over 6 eV were about 1.2 eV off. The work and the dipole are unchecked. About a fifth of the library was added after this comparison: most of its magnets, ordered alloys and semimetals, every crystal of over 24 atoms, and those with Pr, Nd or a noble gas.", "properties": {"valence offset": {"bar": "missed, with a mean error in a change of 0.92 eV, against a bar of 0.35 and 1.76 for predicting no change", "least_change_taken_as_resolved": "0.95 eV"}, "conduction offset": {"bar": "missed, with a mean error in a change of 0.70 eV, against a bar of 0.35 and 1.42 for predicting no change", "least_change_taken_as_resolved": "0.95 eV"}}}, "known_limit": "Our DFT code often warns that a k-mesh, which is shifted off Γ, lacks the crystal's symmetry. For 107 bulk crystals with that warning, the HSE06 gaps were within 0.1 eV of VASP's. Its effect on the slabs is untested.", "warnings": ["Nothing tests how far the two crystals would react in time, or whether this interface could be grown. Other faces, endings or oxygen contents can give very different values."], "substrate": {"formula": "MgF2", "space_group": "P4_2/mnm", "lattice_lengths_A": [4.586, 4.586, 3.027], "face": "(110)", "cells_in_the_ending": 1, "outer_planes_before_relaxing": "F, Mg₂F₂ at 1.3 Å, F at 2.6 Å", "on_the_relaxed_bare_face": "each element's outermost atom lies at a depth of 0.0 Å for F and 1.1 Å for Mg", "hse06_gap_eV": 9.63, "r2scan_rvv10_gap_without_spin_orbit_coupling_eV": 8.14, "spin_orbit_coupling_included": false, "bare_ionisation_energy_eV": 11.38, "bare_electron_affinity_eV": 1.74}, "film": {"formula": "BP", "space_group": "F-43m", "lattice_lengths_A": [4.527, 4.527, 4.527], "face": "(110)", "cells_in_the_ending": 1, "outer_planes_before_relaxing": "BP, BP at 1.6 Å", "on_the_relaxed_bare_face": "each element's outermost atom lies at a depth of 0.0 Å for P and 0.5 Å for B", "note": "The lattice lengths are the unstrained crystal's, and the bare levels the strained film's.", "hse06_gap_eV": 1.95, "r2scan_rvv10_gap_without_spin_orbit_coupling_eV": 1.38, "spin_orbit_coupling_included": false, "bare_ionisation_energy_eV": 6.15, "bare_electron_affinity_eV": 4.2}, "fit": "4 cells of BP(110) on 3 of MgF₂(110), with [1-10] along [1-10], in 58.9 Å² and 220 atoms; the film is strained by +1.3% and +0.3% in the plane and +0.0% along its normal", "values": {"valence_offset_eV": 6.05, "conduction_offset_eV": -1.63, "work_of_separation_J_per_m2": 0.2, "shortest_distance_across_A": 1.58, "interface_dipole_eV": 0.83, "alignment": "straddling (type I), with the lower conduction edge in BP and the higher valence edge in BP"}, "standard_errors": {}, "definitions": {"valence_offset_eV": "The film's valence edge less the substrate's.", "conduction_offset_eV": "The film's conduction edge less the substrate's.", "work_of_separation_J_per_m2": "The energy to part the interface into two relaxed slabs, with the film still strained.", "shortest_distance_across_A": "The shortest distance between an atom of the substrate and one of the film.", "interface_dipole_eV": "How far joining raises the film's levels against the substrate's, from where a common vacuum level puts them."}, "search": ["the learned potential PET-MAD, with D3's dispersion, relaxed 32 placings, and has a work of separation of 0.25 J/m² for this one", "MgF₂ ends, before relaxing and in one cell of its face, in F, Mg₂F₂ at 1.3 Å, F at 2.6 Å", "BP ends, before relaxing and in one cell of its face, in BP, BP at 1.6 Å"], "other_endings": [], "bonding": "shortest distance across 1.58 Å (B–F, the film's atom first); contacts within 1.17 times their covalent radii and 0.7 Å of both atoms' shortest: B–F 1.7 per nm² at 1.58 Å", "structure": {"cell_A": [[0.0, 6.486, 0.0], [-9.08, 0.0, 0.0], [0.0, 0.0, 56.0]], "symbols": "F Mg Mg F F F F Mg Mg F F F F Mg Mg F F F F Mg Mg F F F F Mg Mg F F F F Mg Mg F F F F Mg Mg F F F F Mg Mg F F F F Mg Mg F F F F Mg Mg F F F F Mg Mg F F F F Mg Mg F F F F Mg Mg F F F F Mg Mg F F F F Mg Mg F F F F Mg Mg F F F F Mg Mg F F F F Mg Mg F F F B P B P B P B P B P B P B P B P B P B P B P B P B P B P B P B P B P B P B P B P B P B P B P B P B P B P B P B P B P B P B P B P B P B P B P B P B P B P B P B P B P B P B P B P B P B P B P B P B P B P B P B P B P B P B P B P", "substrate_atoms": 108, "positions_from_the_learned_potential_A": [[-6.06, 0.01, 7.12], [-6.05, 3.24, 8.52], [-4.54, 0.0, 8.27], [-4.54, 2.02, 8.32], [-4.54, 4.47, 8.3], [-6.06, 6.48, 9.67], [-6.05, 3.25, 10.43], [-6.05, 0.0, 11.65], [-4.54, 3.24, 11.73], [-4.54, 5.2, 11.69], [-4.54, 1.29, 11.68], [-6.05, 3.24, 12.98], [-6.05, 0.0, 13.66], [-6.05, 3.24, 14.94], [-4.54, 0.0, 14.94], [-4.54, 1.96, 14.94], [-4.54, 4.52, 14.94], [-6.05, 0.0, 16.22], [-6.05, 3.24, 16.9], [-6.05, 0.0, 18.18], [-4.54, 3.24, 18.18], [-4.54, 5.21, 18.18], [-4.54, 1.28, 18.18], [-6.05, 3.24, 19.46], [-6.05, 0.0, 20.15], [-6.06, 3.24, 21.41], [-4.55, 6.48, 21.42], [-4.54, 1.95, 21.45], [-4.54, 4.53, 21.42], [-6.07, 6.46, 22.76], [-6.06, 3.29, 23.35], [-6.04, 0.02, 24.75], [-4.53, 3.25, 24.66], [-4.51, 5.26, 24.81], [-4.5, 1.25, 24.69], [-5.99, 3.15, 25.79], [-3.03, 0.01, 7.12], [-3.02, 3.24, 8.52], [-1.52, 0.0, 8.27], [-1.51, 2.02, 8.32], [-1.51, 4.47, 8.3], [-3.03, 6.48, 9.67], [-3.03, 3.25, 10.43], [-3.03, 0.0, 11.65], [-1.51, 3.24, 11.73], [-1.51, 5.2, 11.69], [-1.51, 1.29, 11.68], [-3.03, 3.24, 12.98], [-3.03, 0.0, 13.66], [-3.03, 3.24, 14.94], [-1.51, 0.0, 14.94], [-1.51, 1.96, 14.94], [-1.51, 4.52, 14.94], [-3.03, 0.0, 16.22], [-3.03, 3.24, 16.9], [-3.03, 0.0, 18.18], [-1.51, 3.24, 18.18], [-1.51, 5.21, 18.18], [-1.51, 1.28, 18.18], [-3.03, 3.24, 19.46], [-3.03, 0.0, 20.15], [-3.03, 3.24, 21.41], [-1.51, 6.48, 21.39], [-1.5, 1.96, 21.49], [-1.5, 4.52, 21.46], [-3.01, 6.46, 22.71], [-3.02, 3.28, 23.37], [-3.01, 0.01, 24.62], [-1.61, 3.25, 24.76], [-1.5, 5.24, 24.79], [-1.48, 1.27, 24.71], [-3.09, 3.19, 25.93], [-0.0, 0.01, 7.12], [-9.08, 3.24, 8.52], [-7.57, 0.0, 8.27], [-7.56, 2.02, 8.32], [-7.56, 4.47, 8.3], [-0.0, 6.48, 9.67], [-0.0, 3.25, 10.43], [-9.08, 0.0, 11.65], [-7.57, 3.24, 11.73], [-7.57, 5.2, 11.69], [-7.57, 1.29, 11.68], [0.0, 3.24, 12.98], [0.0, 0.0, 13.66], [0.0, 3.24, 14.94], [-7.57, 0.0, 14.94], [-7.57, 1.96, 14.94], [-7.57, 4.52, 14.94], [0.0, 0.0, 16.22], [0.0, 3.24, 16.9], [0.0, 0.0, 18.18], [-7.57, 3.24, 18.18], [-7.57, 5.21, 18.18], [-7.57, 1.28, 18.18], [0.0, 3.24, 19.46], [0.0, 0.0, 20.15], [-0.0, 3.24, 21.46], [-7.56, 6.48, 21.41], [-7.58, 1.96, 21.49], [-7.58, 4.52, 21.45], [-9.08, 6.46, 22.7], [-0.01, 3.28, 23.6], [-9.08, 6.48, 24.6], [-7.5, 3.24, 24.76], [-7.59, 5.24, 24.89], [-7.61, 1.25, 24.77], [-8.58, 3.12, 26.52], [-2.47, 1.45, 48.42], [-3.41, 6.32, 48.88], [-4.5, 6.32, 47.17], [-1.07, 1.45, 47.16], [-2.24, 1.45, 45.55], [-3.37, 6.32, 45.56], [-4.51, 6.32, 43.96], [-1.1, 1.45, 43.96], [-2.24, 1.45, 42.36], [-3.37, 6.32, 42.36], [-4.51, 6.32, 40.76], [-1.1, 1.45, 40.76], [-2.24, 1.45, 39.16], [-3.37, 6.32, 39.16], [-4.51, 6.32, 37.56], [-1.1, 1.45, 37.56], [-2.24, 1.45, 35.96], [-3.37, 6.32, 35.96], [-4.51, 6.32, 34.36], [-1.1, 1.45, 34.36], [-2.23, 1.45, 32.76], [-3.36, 6.32, 32.77], [-4.52, 6.32, 31.18], [-1.09, 1.46, 31.16], [-2.23, 1.45, 29.57], [-3.32, 6.32, 29.61], [-4.69, 6.32, 28.35], [-1.16, 1.43, 27.91], [-7.01, 1.45, 48.42], [-7.95, 6.32, 48.88], [-9.04, 6.32, 47.17], [-5.61, 1.45, 47.16], [-6.78, 1.45, 45.55], [-7.91, 6.32, 45.56], [-9.05, 6.32, 43.96], [-5.64, 1.45, 43.96], [-6.78, 1.45, 42.36], [-7.91, 6.32, 42.36], [-9.05, 6.32, 40.76], [-5.64, 1.45, 40.76], [-6.78, 1.45, 39.16], [-7.91, 6.32, 39.16], [-9.05, 6.32, 37.56], [-5.64, 1.45, 37.56], [-6.78, 1.45, 35.96], [-7.91, 6.32, 35.96], [-9.05, 6.32, 34.36], [-5.64, 1.45, 34.36], [-6.78, 1.46, 32.76], [-7.9, 6.32, 32.76], [-9.04, 6.32, 31.17], [-5.65, 1.46, 31.16], [-6.78, 1.46, 29.54], [-7.88, 6.32, 29.54], [-0.21, 6.32, 28.28], [-5.62, 1.42, 27.88], [-2.47, 4.7, 48.42], [-3.41, 3.07, 48.88], [-4.5, 3.07, 47.17], [-1.07, 4.7, 47.16], [-2.24, 4.7, 45.55], [-3.37, 3.08, 45.56], [-4.51, 3.07, 43.96], [-1.1, 4.7, 43.96], [-2.24, 4.7, 42.36], [-3.37, 3.08, 42.36], [-4.51, 3.07, 40.76], [-1.1, 4.7, 40.76], [-2.24, 4.7, 39.16], [-3.37, 3.08, 39.16], [-4.51, 3.07, 37.56], [-1.1, 4.7, 37.56], [-2.24, 4.7, 35.96], [-3.37, 3.08, 35.96], [-4.51, 3.07, 34.36], [-1.1, 4.7, 34.36], [-2.23, 4.69, 32.76], [-3.37, 3.07, 32.76], [-4.51, 3.07, 31.17], [-1.09, 4.69, 31.17], [-2.23, 4.7, 29.58], [-3.33, 3.07, 29.57], [-4.71, 3.08, 28.28], [-1.17, 4.73, 27.94], [-7.01, 4.7, 48.42], [-7.95, 3.07, 48.88], [-9.04, 3.07, 47.17], [-5.61, 4.7, 47.16], [-6.78, 4.7, 45.55], [-7.91, 3.08, 45.56], [-9.05, 3.07, 43.96], [-5.64, 4.7, 43.96], [-6.78, 4.7, 42.36], [-7.91, 3.08, 42.36], [-9.05, 3.07, 40.76], [-5.64, 4.7, 40.76], [-6.78, 4.7, 39.16], [-7.91, 3.08, 39.16], [-9.05, 3.07, 37.56], [-5.64, 4.7, 37.56], [-6.78, 4.7, 35.96], [-7.91, 3.08, 35.96], [-9.05, 3.07, 34.36], [-5.64, 4.7, 34.36], [-6.78, 4.69, 32.76], [-7.91, 3.07, 32.74], [-9.04, 3.07, 31.12], [-5.65, 4.69, 31.17], [-6.79, 4.69, 29.55], [-7.91, 3.08, 29.48], [-0.08, 3.08, 27.92], [-5.62, 4.73, 27.92]], "relaxed_positions_A": [[-6.06, 0.01, 7.12], [-6.05, 3.24, 8.52], [-4.54, 0.0, 8.27], [-4.54, 2.02, 8.32], [-4.54, 4.47, 8.3], [-6.06, 6.48, 9.67], [-6.05, 3.25, 10.43], [-6.05, 0.0, 11.65], [-4.54, 3.24, 11.73], [-4.54, 5.2, 11.69], [-4.54, 1.29, 11.68], [-6.05, 3.24, 12.98], [-6.05, 0.0, 13.66], [-6.05, 3.24, 14.94], [-4.54, 0.0, 14.94], [-4.54, 1.96, 14.94], [-4.54, 4.52, 14.94], [-6.05, 0.0, 16.22], [-6.05, 3.24, 16.9], [-6.05, 0.0, 18.18], [-4.54, 3.24, 18.18], [-4.54, 5.21, 18.18], [-4.54, 1.28, 18.18], [-6.05, 3.24, 19.46], [-6.05, 0.0, 20.15], [-6.05, 3.25, 21.42], [-4.55, 6.48, 21.45], [-4.53, 1.96, 21.44], [-4.53, 4.53, 21.41], [-6.07, 6.46, 22.76], [-6.06, 3.31, 23.34], [-6.04, 0.04, 24.79], [-4.51, 3.26, 24.66], [-4.5, 5.27, 24.78], [-4.49, 1.25, 24.64], [-5.99, 3.14, 25.77], [-3.03, 0.01, 7.12], [-3.02, 3.24, 8.52], [-1.52, 0.0, 8.27], [-1.51, 2.02, 8.32], [-1.51, 4.47, 8.3], [-3.03, 6.48, 9.67], [-3.03, 3.25, 10.43], [-3.03, 0.0, 11.65], [-1.51, 3.24, 11.73], [-1.51, 5.2, 11.69], [-1.51, 1.29, 11.68], [-3.03, 3.24, 12.98], [-3.03, 0.0, 13.66], [-3.03, 3.24, 14.94], [-1.51, 0.0, 14.94], [-1.51, 1.96, 14.94], [-1.51, 4.52, 14.94], [-3.03, 0.0, 16.22], [-3.03, 3.24, 16.9], [-3.03, 0.0, 18.18], [-1.51, 3.24, 18.18], [-1.51, 5.21, 18.18], [-1.51, 1.28, 18.18], [-3.03, 3.24, 19.46], [-3.03, 0.0, 20.15], [-3.02, 3.25, 21.44], [-1.51, 6.48, 21.4], [-1.5, 1.96, 21.46], [-1.5, 4.52, 21.43], [-3.0, 6.46, 22.71], [-2.98, 3.29, 23.39], [-3.0, 0.02, 24.65], [-1.57, 3.26, 24.86], [-1.49, 5.24, 24.73], [-1.47, 1.28, 24.65], [-3.1, 3.18, 25.94], [-0.0, 0.01, 7.12], [-9.08, 3.24, 8.52], [-7.57, 0.0, 8.27], [-7.56, 2.02, 8.32], [-7.56, 4.47, 8.3], [-0.0, 6.48, 9.67], [-0.0, 3.25, 10.43], [-9.08, 0.0, 11.65], [-7.57, 3.24, 11.73], [-7.57, 5.2, 11.69], [-7.57, 1.29, 11.68], [0.0, 3.24, 12.98], [0.0, 0.0, 13.66], [0.0, 3.24, 14.94], [-7.57, 0.0, 14.94], [-7.57, 1.96, 14.94], [-7.57, 4.52, 14.94], [0.0, 0.0, 16.22], [0.0, 3.24, 16.9], [0.0, 0.0, 18.18], [-7.57, 3.24, 18.18], [-7.57, 5.21, 18.18], [-7.57, 1.28, 18.18], [0.0, 3.24, 19.46], [0.0, 0.0, 20.15], [-0.0, 3.24, 21.49], [-7.55, 6.48, 21.43], [-7.58, 1.96, 21.46], [-7.58, 4.52, 21.43], [-9.08, 6.46, 22.69], [-0.01, 3.28, 23.57], [-9.08, 6.49, 24.61], [-7.51, 3.25, 24.75], [-7.59, 5.25, 24.85], [-7.6, 1.26, 24.72], [-8.68, 3.12, 26.41], [-2.48, 1.45, 48.42], [-3.42, 6.31, 48.88], [-4.51, 6.31, 47.17], [-1.08, 1.45, 47.15], [-2.25, 1.45, 45.54], [-3.38, 6.31, 45.55], [-4.52, 6.31, 43.95], [-1.11, 1.45, 43.95], [-2.25, 1.45, 42.35], [-3.38, 6.31, 42.35], [-4.52, 6.31, 40.75], [-1.11, 1.45, 40.75], [-2.25, 1.45, 39.15], [-3.38, 6.31, 39.15], [-4.52, 6.31, 37.55], [-1.11, 1.45, 37.55], [-2.25, 1.45, 35.95], [-3.38, 6.31, 35.95], [-4.52, 6.31, 34.35], [-1.11, 1.45, 34.35], [-2.24, 1.45, 32.75], [-3.37, 6.31, 32.76], [-4.54, 6.31, 31.19], [-1.09, 1.46, 31.14], [-2.25, 1.44, 29.57], [-3.34, 6.31, 29.61], [-4.72, 6.31, 28.37], [-1.21, 1.42, 27.87], [-7.02, 1.45, 48.42], [-7.96, 6.31, 48.88], [-9.05, 6.31, 47.17], [-5.62, 1.45, 47.15], [-6.79, 1.45, 45.54], [-7.92, 6.31, 45.55], [-9.06, 6.31, 43.95], [-5.65, 1.45, 43.95], [-6.79, 1.45, 42.35], [-7.92, 6.31, 42.35], [-9.06, 6.31, 40.75], [-5.65, 1.45, 40.75], [-6.79, 1.45, 39.15], [-7.92, 6.31, 39.15], [-9.06, 6.31, 37.55], [-5.65, 1.45, 37.55], [-6.79, 1.45, 35.95], [-7.92, 6.31, 35.95], [-9.06, 6.31, 34.35], [-5.65, 1.45, 34.35], [-6.79, 1.45, 32.75], [-7.91, 6.31, 32.76], [-9.06, 6.31, 31.16], [-5.66, 1.46, 31.14], [-6.81, 1.45, 29.53], [-7.9, 6.31, 29.54], [-0.24, 6.31, 28.29], [-5.65, 1.4, 27.86], [-2.48, 4.69, 48.42], [-3.42, 3.07, 48.88], [-4.51, 3.07, 47.17], [-1.08, 4.69, 47.15], [-2.25, 4.69, 45.54], [-3.38, 3.07, 45.55], [-4.52, 3.07, 43.95], [-1.11, 4.69, 43.95], [-2.25, 4.69, 42.35], [-3.38, 3.07, 42.35], [-4.52, 3.07, 40.75], [-1.11, 4.69, 40.75], [-2.25, 4.69, 39.15], [-3.38, 3.07, 39.15], [-4.52, 3.07, 37.55], [-1.11, 4.69, 37.55], [-2.25, 4.69, 35.95], [-3.38, 3.07, 35.95], [-4.52, 3.07, 34.35], [-1.11, 4.69, 34.35], [-2.24, 4.69, 32.75], [-3.37, 3.07, 32.76], [-4.53, 3.07, 31.17], [-1.1, 4.68, 31.15], [-2.26, 4.7, 29.58], [-3.35, 3.07, 29.56], [-4.74, 3.07, 28.27], [-1.22, 4.73, 27.89], [-7.02, 4.69, 48.42], [-7.96, 3.07, 48.88], [-9.05, 3.07, 47.17], [-5.62, 4.69, 47.15], [-6.79, 4.69, 45.54], [-7.92, 3.07, 45.55], [-9.06, 3.07, 43.95], [-5.65, 4.69, 43.95], [-6.79, 4.69, 42.35], [-7.92, 3.07, 42.35], [-9.06, 3.07, 40.75], [-5.65, 4.69, 40.75], [-6.79, 4.69, 39.15], [-7.92, 3.07, 39.15], [-9.06, 3.07, 37.55], [-5.65, 4.69, 37.55], [-6.79, 4.69, 35.95], [-7.92, 3.07, 35.95], [-9.06, 3.07, 34.35], [-5.65, 4.69, 34.35], [-6.79, 4.69, 32.75], [-7.92, 3.07, 32.74], [-9.04, 3.07, 31.11], [-5.66, 4.68, 31.15], [-6.82, 4.69, 29.54], [-7.94, 3.07, 29.44], [-0.13, 3.08, 27.9], [-5.66, 4.73, 27.9]], "largest_force_eV_per_A": 0.181}, "run_times": ["structure search with the learned potential PET-MAD and D3 (220 atoms): 443 s on 16 vCPUs (Intel Xeon).", "r²SCAN+rVV10 potentials and edges of a bulk crystal in our DFT code, 2 runs (2 to 6 atoms): 3 to 6 s each on 16 vCPUs (AMD EPYC, Intel Xeon).", "HSE06 band edges of a bulk crystal in our DFT code, 2 runs (2 to 6 atoms): 5 to 7 s each on 16 vCPUs (Intel Xeon).", "r²SCAN+rVV10 relaxation of a slab in our DFT code, 3 runs (108 to 220 atoms): 67 to 997 s each on 16 vCPUs (AMD EPYC, Intel Xeon).", "r²SCAN+rVV10 single point of a slab in our DFT code, 3 runs (108 to 220 atoms): 81 to 444 s each on 16 vCPUs (AMD EPYC, Intel Xeon)."]}